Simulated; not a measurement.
{"series": "Adsorption of NH3 on fluorinated crystalline oxides", "what_changes": "the oxide", "about": "These values are gathered from the members' own records, and the series may have further members that aren't given here. A pair of members is compared in the methods that have both. The methods disagree on it if two put it in opposite orders, each by more than any stated margin, and it's otherwise too close to tell if one is within that margin. Signs are counted likewise. A percentage is null where the mean size is within the margin. Agreement between methods doesn't show that they're right.", "quantities": [{"quantity": "adsorption energy, in eV", "methods_and_checks": ["Plane-wave PAW DFT, with one adsorbate in a periodic slab's cell. A learned potential proposed the poses, r²SCAN+rVV10 relaxed the best, and the other functionals took its lowest structure, which they relaxed again on metals and left as it was elsewhere, so another form may be lower in them. Each value is for the lowest structure found in which the adsorbate stays whole, counted from the clean slab and the free adsorbate, and is negative for binding. A member that reacted in every start, or in effect in its lowest structure, is missing. Reactions weren't searched for and no barrier was calculated, so a member with no remark on a lower product may be only metastable too. Members can also differ in their cell, as each one's coverage shows, and unlike surfaces in their slab's thickness and in how fully they're ended."], "members": [{"member": "fluorinated MgO(111), with 13.1 bridging F per nm²", "note": "1.1 per nm²; no bond to the surface; its class is unchecked against measurements", "r²SCAN+rVV10": -0.15, "rev-vdW-DF2": -0.1, "RPBE-D3": -0.12, "HSE06-D3": -0.16, "ωB97M-V": -0.15}, {"member": "fluorinated α-Al₂O₃(0001), with 15.3 bridging F per nm²", "note": "0.7 per nm²; no bond to the surface; its class is unchecked against measurements", "r²SCAN+rVV10": -0.19, "rev-vdW-DF2": -0.15, "RPBE-D3": -0.13, "HSE06-D3": -0.18, "ωB97M-V": -0.2}, {"member": "α-cristobalite SiO₂(101) with 4.9 F per nm²", "note": "0.6 per nm²; no bond to the surface; its class is unchecked against measurements", "r²SCAN+rVV10": -0.34, "rev-vdW-DF2": -0.28, "RPBE-D3": -0.28, "HSE06-D3": -0.31, "ωB97M-V": -0.33}, {"member": "fluorinated anatase TiO₂(101), with 5.2 terminal F and 5.2 bridging F per nm²", "note": "0.9 per nm²; N bonded to the surface's Ti at 2.24 Å, hydrogen-bonded; its class is unchecked against measurements", "r²SCAN+rVV10": -0.77, "rev-vdW-DF2": -0.65, "RPBE-D3": -0.66, "HSE06-D3": -0.66, "ωB97M-V": -0.7}, {"member": "fluorinated wurtzite ZnO(10-10), with 11.9 F per nm²", "note": "0.7 per nm²; N bonded to the surface's Zn at 2.01 Å, hydrogen-bonded, with 1 Zn–O bond of the slab opened; counted from a metastable form of the clean slab; its class is unchecked against measurements", "r²SCAN+rVV10": -1.34, "rev-vdW-DF2": -1.3, "RPBE-D3": -1.29, "HSE06-D3": -1.3, "ωB97M-V": -1.34}, {"member": "fluorinated β-Ga₂O₃(010), with 2.9 terminal F and 8.7 bridging F per nm²", "note": "0.7 per nm²; N bonded to the surface's Ga at 1.97 Å, hydrogen-bonded, with 1 Ga–F bond of the slab opened; counted from a metastable form of the clean slab; its class is unchecked against measurements", "r²SCAN+rVV10": -2.2, "rev-vdW-DF2": -1.99, "RPBE-D3": -1.8, "HSE06-D3": -2.16, "ωB97M-V": -2.12}, {"member": "fluorinated rutile GeO₂(110), with 5.6 terminal F and 5.6 bridging F per nm²", "note": "0.9 per nm²; hydrogen-bonded; its class is unchecked against measurements", "r²SCAN+rVV10": -0.38, "rev-vdW-DF2": -0.38, "RPBE-D3": -0.33, "HSE06-D3": -0.33, "ωB97M-V": -0.34}, {"member": "fluorinated bixbyite Y₂O₃(111), with 3.1 bridging F per nm²", "note": "0.5 per nm²; N bonded to the surface's Y at 2.54 Å, hydrogen-bonded; its class is unchecked against measurements", "r²SCAN+rVV10": -1.03, "rev-vdW-DF2": -0.97, "RPBE-D3": -0.96, "HSE06-D3": -1.09, "ωB97M-V": -1.03}, {"member": "fluorinated monoclinic ZrO₂(-111), with 18.0 F per nm²", "note": "0.8 per nm²; N bonded to the surface's Zr at 2.39 Å, hydrogen-bonded, with 1 Zr–F bond of the slab opened; counted from a metastable form of the clean slab; its class is unchecked against measurements", "r²SCAN+rVV10": -1.35, "rev-vdW-DF2": -1.2, "RPBE-D3": -1.07, "HSE06-D3": -1.39, "ωB97M-V": -1.37}, {"member": "fluorinated bixbyite In₂O₃(111), with 3.4 bridging F per nm²", "note": "0.6 per nm²; N bonded to the surface's In at 2.29 Å, hydrogen-bonded; its class is unchecked against measurements", "r²SCAN+rVV10": -1.34, "rev-vdW-DF2": -1.19, "RPBE-D3": -1.05, "HSE06-D3": -1.32, "ωB97M-V": -1.3}, {"member": "fluorinated rutile SnO₂(110), with 4.7 terminal F and 4.7 bridging F per nm²", "note": "0.8 per nm²; N bonded to the surface's Sn at 2.26 Å, hydrogen-bonded; its class is unchecked against measurements", "r²SCAN+rVV10": -1.24, "rev-vdW-DF2": -1.08, "RPBE-D3": -0.89, "HSE06-D3": -1.17, "ωB97M-V": -1.21}, {"member": "fluorinated hexagonal La₂O₃(0001), with 15.0 F per nm²", "note": "0.8 per nm²; N bonded to the surface's La at 2.67 Å; counted from a metastable form of the clean slab; its class is unchecked against measurements", "r²SCAN+rVV10": -0.93, "rev-vdW-DF2": -0.85, "RPBE-D3": -0.79, "HSE06-D3": -0.92, "ωB97M-V": -0.93}, {"member": "fluorinated monoclinic HfO₂(-111), with 18.3 F per nm²", "note": "0.8 per nm²; N bonded to the surface's Hf at 2.36 Å, hydrogen-bonded, with 1 Hf–F bond of the slab opened; counted from a metastable form of the clean slab; its class is unchecked against measurements", "r²SCAN+rVV10": -1.42, "rev-vdW-DF2": -1.23, "RPBE-D3": -1.08, "HSE06-D3": -1.43, "ωB97M-V": -1.42}], "agreement": {"margin": 0.05, "all methods": {"on_each_member's_sign": {"agree": 13, "disagree": 0}, "on_each_pair's_order": {"agree": 69, "disagree": 3, "too_close_to_tell": 6}}, "rev-vdW-DF2 against r²SCAN+rVV10": {"on_each_member's_sign": {"agree": 13, "disagree": 0}, "on_each_pair's_order": {"agree": 70, "disagree": 1, "too_close_to_tell": 7}, "mean_difference": 0.101, "mean_absolute_difference_as_percent_of_the_mean_size": 10.3, "mean_absolute_difference_in_changes_between_members_as_percent_of_their_mean_size": 11.3}, "RPBE-D3 against r²SCAN+rVV10": {"on_each_member's_sign": {"agree": 13, "disagree": 0}, "on_each_pair's_order": {"agree": 69, "disagree": 2, "too_close_to_tell": 7}, "mean_difference": 0.172, "mean_absolute_difference_as_percent_of_the_mean_size": 17.6, "mean_absolute_difference_in_changes_between_members_as_percent_of_their_mean_size": 22.7}, "HSE06-D3 against r²SCAN+rVV10": {"on_each_member's_sign": {"agree": 13, "disagree": 0}, "on_each_pair's_order": {"agree": 72, "disagree": 0, "too_close_to_tell": 6}, "mean_difference": 0.02, "mean_absolute_difference_as_percent_of_the_mean_size": 3.9, "mean_absolute_difference_in_changes_between_members_as_percent_of_their_mean_size": 7.6}, "ωB97M-V against r²SCAN+rVV10": {"on_each_member's_sign": {"agree": 13, "disagree": 0}, "on_each_pair's_order": {"agree": 72, "disagree": 0, "too_close_to_tell": 6}, "mean_difference": 0.0185, "mean_absolute_difference_as_percent_of_the_mean_size": 2.4, "mean_absolute_difference_in_changes_between_members_as_percent_of_their_mean_size": 5.0}}}]}